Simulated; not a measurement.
{"series": "Pairs of Mg on a site of Si with a defect between the sites in 4H-SiC, at the charge +1", "what_changes": "the partner", "about": "These values are gathered from the members' own records, and the series may have further members that aren't given here. A pair of members is compared in the methods that have both. The methods disagree on it if two put it in opposite orders, each by more than any stated margin, and it's otherwise too close to tell if one is within that margin. Signs are counted likewise. A percentage is null where the mean size is within the margin. Agreement between methods doesn't show that they're right.", "quantities": [{"quantity": "the relaxation volume with the Fermi level tied to the conduction band's edge, in Å³", "methods_and_checks": ["Plane-wave PAW DFT, from supercells' stresses, with each method on its own lattice. Against measurements, and as a share of their mean size, HSE06 missed the volumes of 12 dopants in Si, Ge, GaAs and diamond by 20% on average, the pressure shifts of 16 levels in Si, Ge, GaAs and InP by 19%, and the traceless dipoles of 6 defects in Si and diamond by 26%, with every clear sign right. Most of those levels' shifts are largely the band's own. No other host was checked, and so no oxide or nitride."], "members": [{"member": "an interstitial F", "HSE06": 15.5, "DD-r²SCAN": 15.5, "r²SCAN": 15.8, "HSEsol": 15.1}, {"member": "an interstitial H", "HSE06": 9.5, "DD-r²SCAN": 9.6, "r²SCAN": 9.5}], "agreement": {"margin": 0.7, "all methods": {"on_each_member's_sign": {"agree": 2, "disagree": 0}, "on_each_pair's_order": {"agree": 1, "disagree": 0}}, "DD-r²SCAN against HSE06": {"on_each_member's_sign": {"agree": 2, "disagree": 0}, "on_each_pair's_order": {"agree": 1, "disagree": 0}, "mean_difference": 0.05, "mean_absolute_difference_as_percent_of_the_mean_size": 0.4, "mean_absolute_difference_in_changes_between_members_as_percent_of_their_mean_size": 1.7}, "r²SCAN against HSE06": {"on_each_member's_sign": {"agree": 2, "disagree": 0}, "on_each_pair's_order": {"agree": 1, "disagree": 0}, "mean_difference": 0.15, "mean_absolute_difference_as_percent_of_the_mean_size": 1.2, "mean_absolute_difference_in_changes_between_members_as_percent_of_their_mean_size": 5.0}}}]}